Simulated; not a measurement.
{"series": "Slip in hcp Re", "what_changes": "the fault or slip", "about": "These values are gathered from the members' own records, and the series may have further members that aren't given here. A pair of members is compared in the methods that have both. The methods disagree on it if two put it in opposite orders, each by more than any stated margin, and it's otherwise too close to tell if one is within that margin. Signs are counted likewise. A percentage is null where the mean size is within the margin. Agreement between methods doesn't show that they're right.", "quantities": [{"quantity": "the highest energy on the straight path, in mJ/m²", "methods_and_checks": ["r²SCAN relaxed a member in the DFT code, with plane waves and PAW, and any other functional is a single point on that structure, scaled to its own volume but for HSE06 and TASK. The energy of slip hasn't been checked against measurements."], "members": [{"member": "slip by 1/3[-1 -1 2 3] on (1 1 -2 2)", "r2SCAN": 2969.0, "PBEsol": 3056.0, "RPBE": 2763.0, "LDA": 3068.0}, {"member": "slip by 1/3[-1 2 -1 0] on (1 0 -1 0)", "r2SCAN": 950.0, "PBEsol": 1020.0, "RPBE": 913.0, "LDA": 1041.0}, {"member": "slip by 1/3[-1 2 -1 0] on (1 0 -1 1)", "r2SCAN": 1760.0, "PBEsol": 1816.0, "RPBE": 1643.0, "LDA": 1825.0}, {"member": "slip by 1/3[1 -1 0 0] on (0 0 0 1)", "r2SCAN": 662.0, "PBEsol": 741.0, "RPBE": 660.0, "LDA": 762.0}, {"member": "slip by 1/3[2 -1 -1 0] on (0 0 0 1)", "r2SCAN": 1575.0, "PBEsol": 1621.0, "RPBE": 1481.0, "LDA": 1630.0}], "agreement": {"margin": 5.0, "all methods": {"on_each_member's_sign": {"agree": 5, "disagree": 0}, "on_each_pair's_order": {"agree": 10, "disagree": 0}}, "PBEsol against r2SCAN": {"on_each_member's_sign": {"agree": 5, "disagree": 0}, "on_each_pair's_order": {"agree": 10, "disagree": 0}, "mean_difference": 67.6, "mean_absolute_difference_as_percent_of_the_mean_size": 4.3, "mean_absolute_difference_in_changes_between_members_as_percent_of_their_mean_size": 1.9}, "RPBE against r2SCAN": {"on_each_member's_sign": {"agree": 5, "disagree": 0}, "on_each_pair's_order": {"agree": 10, "disagree": 0}, "mean_difference": -91.2, "mean_absolute_difference_as_percent_of_the_mean_size": 5.8, "mean_absolute_difference_in_changes_between_members_as_percent_of_their_mean_size": 9.0}, "LDA against r2SCAN": {"on_each_member's_sign": {"agree": 5, "disagree": 0}, "on_each_pair's_order": {"agree": 10, "disagree": 0}, "mean_difference": 82.0, "mean_absolute_difference_as_percent_of_the_mean_size": 5.2, "mean_absolute_difference_in_changes_between_members_as_percent_of_their_mean_size": 2.3}}}, {"quantity": "the highest energy on the path that relaxes sideways, in mJ/m²", "methods_and_checks": ["r²SCAN relaxed a member in the DFT code, with plane waves and PAW, and any other functional is a single point on that structure, scaled to its own volume but for HSE06 and TASK. The energy of slip hasn't been checked against measurements."], "members": [{"member": "slip by 1/3[-1 -1 2 3] on (1 1 -2 2)", "r2SCAN": 2139.0, "PBEsol": 2278.0, "RPBE": 2045.0, "LDA": 2305.0}, {"member": "slip by 1/3[-1 2 -1 0] on (1 0 -1 1)", "r2SCAN": 1205.0, "PBEsol": 1277.0, "RPBE": 1150.0, "LDA": 1274.0}, {"member": "slip by 1/3[2 -1 -1 0] on (0 0 0 1)", "r2SCAN": 657.0, "PBEsol": 732.0, "RPBE": 653.0, "LDA": 753.0}], "agreement": {"margin": 5.0, "all methods": {"on_each_member's_sign": {"agree": 3, "disagree": 0}, "on_each_pair's_order": {"agree": 3, "disagree": 0}}, "PBEsol against r2SCAN": {"on_each_member's_sign": {"agree": 3, "disagree": 0}, "on_each_pair's_order": {"agree": 3, "disagree": 0}, "mean_difference": 95.3, "mean_absolute_difference_as_percent_of_the_mean_size": 7.1, "mean_absolute_difference_in_changes_between_members_as_percent_of_their_mean_size": 4.5}, "RPBE against r2SCAN": {"on_each_member's_sign": {"agree": 3, "disagree": 0}, "on_each_pair's_order": {"agree": 3, "disagree": 0}, "mean_difference": -51.0, "mean_absolute_difference_as_percent_of_the_mean_size": 3.8, "mean_absolute_difference_in_changes_between_members_as_percent_of_their_mean_size": 6.1}, "LDA against r2SCAN": {"on_each_member's_sign": {"agree": 3, "disagree": 0}, "on_each_pair's_order": {"agree": 3, "disagree": 0}, "mean_difference": 110.0, "mean_absolute_difference_as_percent_of_the_mean_size": 8.3, "mean_absolute_difference_in_changes_between_members_as_percent_of_their_mean_size": 6.5}}}]}